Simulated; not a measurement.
{"material": "F-43m GaSb(100) on P4/nmm BiOF(001)", "family": "junctions of semiconductors and insulators", "design": {"substrate": "BiOF", "film": "GaSb", "fit": 1}, "method": "One abrupt interface between two stoichiometric slabs in vacuum, at 0 K, with the film strained to the substrate. Indices are on the axes of each space group's standard setting. Each crystal was relaxed beforehand in r²SCAN+rVV10 in VASP. The learned potential PET-MAD ranked its faces and endings, and with D3 chose the arrangement, and but for magnetic metals and some other magnets set the film's thinning and inner displacements and each slab's far face, which DFT holds as they are. r²SCAN+rVV10 in our DFT code (PAW, 480 eV, dipole correction) relaxed up to 6 Å on each side of the interface, and the same atoms of each slab alone, for up to three pairs of endings. The values are those of the pair with the highest work of separation less the cost of its two cuts, which is the potential's less what the bare slabs gain in DFT. Band edges are those of the unstrained bulk crystals in HSE06, plus any spin–orbit shift, lined up by the atoms' potentials in each slab's middle, and followed to the interface along any field there. The spin–orbit shifts of BiOF are HSE06's own, on that build. They're how far the whole zone's edges move, against the mean potential, when the coupling is turned on. The spin–orbit shifts of GaSb are from r²SCAN in VASP.", "check_against_measurements": {"summary": "The valence offsets were compared with published measurements on 103 pairs, whatever face was measured, and the conduction offsets on 40, many of them derived from measured gaps. They were 0.91 and 0.93 eV off (root mean square). Half of the valence offsets were within 0.38 eV, but 19 missed by over 1 eV, and the worst by 3.9 eV. Sorted afterwards, those with a face that is said to be made neutral by a partly filled plane, or with a warning of a field, did no better than predicting no change, and those with a gap of over 6 eV were about 1.2 eV off. The work and the dipole are unchecked. About a fifth of the library was added after this comparison: most of its magnets, ordered alloys and semimetals, every crystal of over 24 atoms, and those with Pr, Nd or a noble gas.", "properties": {"valence offset": {"bar": "missed, with a mean error in a change of 0.92 eV, against a bar of 0.35 and 1.76 for predicting no change", "least_change_taken_as_resolved": "0.95 eV"}, "conduction offset": {"bar": "missed, with a mean error in a change of 0.70 eV, against a bar of 0.35 and 1.42 for predicting no change", "least_change_taken_as_resolved": "0.95 eV"}}}, "known_limit": "Our DFT code often warns that a k-mesh, which is shifted off Γ, lacks the crystal's symmetry. For 107 bulk crystals with that warning, the HSE06 gaps were within 0.1 eV of VASP's. Its effect on the slabs is untested.", "warnings": ["Nothing tests how far the two crystals would react in time, or whether this interface could be grown. Other faces, endings or oxygen contents can give very different values."], "caution": "Some of these results are doubtful; see the notes after them.", "substrate": {"formula": "BiOF", "space_group": "P4/nmm", "lattice_lengths_A": [3.729, 3.729, 6.179], "face": "(001)", "cells_in_the_ending": 1, "outer_planes_before_relaxing": "F, Bi at 0.8 Å, O₂ at 2.1 Å", "on_the_relaxed_bare_face": "each element's outermost atom lies at a depth of 0.0 Å for F, 0.8 Å for Bi and 2.1 Å for O", "hse06_gap_eV": 4.09, "r2scan_rvv10_gap_without_spin_orbit_coupling_eV": 3.78, "spin_orbit_coupling_included": true, "bare_ionisation_energy_eV": 7.47, "bare_electron_affinity_eV": 3.39}, "film": {"formula": "GaSb", "space_group": "F-43m", "lattice_lengths_A": [6.11, 6.11, 6.11], "face": "(100)", "cells_in_the_ending": 2, "outer_planes_before_relaxing": "Ga, Sb₂ at 1.5 Å", "on_the_relaxed_bare_face": "each element's outermost atom lies at a depth of 0.0 Å for Ga and 0.1 Å for Sb", "note": "The lattice lengths are the unstrained crystal's, and the bare levels the strained film's.", "hse06_gap_eV": 0.61, "r2scan_rvv10_gap_without_spin_orbit_coupling_eV": 0.49, "spin_orbit_coupling_included": true, "bare_ionisation_energy_eV": 4.24, "bare_electron_affinity_eV": 3.62}, "fit": "4 cells of GaSb(100) on 5 of BiOF(001), with [01-1] along [120], in 69.5 Å² and 154 atoms; the film is strained by −3.5% and −3.5% in the plane and +3.5% along its normal", "values": {"valence_offset_eV": 4.17, "conduction_offset_eV": 0.7, "work_of_separation_J_per_m2": 0.44, "shortest_distance_across_A": 2.06, "interface_dipole_eV": 0.94, "alignment": "a broken gap (type III), with the lower conduction edge in BiOF and the higher valence edge in GaSb"}, "standard_errors": {}, "definitions": {"valence_offset_eV": "The film's valence edge less the substrate's.", "conduction_offset_eV": "The film's conduction edge less the substrate's.", "work_of_separation_J_per_m2": "The energy to part the interface into two relaxed slabs, with the film still strained.", "shortest_distance_across_A": "The shortest distance between an atom of the substrate and one of the film.", "interface_dipole_eV": "How far joining raises the film's levels against the substrate's, from where a common vacuum level puts them."}, "search": ["the learned potential PET-MAD, with D3's dispersion, relaxed 32 placings of 2 pairs of endings, and has a work of separation of 0.55 J/m² for this one", "BiOF ends, before relaxing and in one cell of its face, in F, Bi at 0.8 Å, O₂ at 2.1 Å", "GaSb(100) is made neutral by a partly filled outer plane, and ends, before relaxing and in 2 cells of its face, in Ga, Sb₂ at 1.5 Å"], "other_endings": null, "bonding": "shortest distance across 2.06 Å (Ga–F, the film's atom first); contacts within 1.17 times their covalent radii and 0.7 Å of both atoms' shortest: Ga–F 2.9 per nm² at 2.06–2.07 Å", "structure": {"cell_A": [[3.729, 7.458, 0.0], [-7.458, 3.729, 0.0], [0.0, 0.0, 56.0]], "symbols": "F Bi O O Bi F F Bi O O Bi F F Bi O O Bi F F Bi O O Bi F F Bi O O Bi F F Bi O O Bi F F Bi O O Bi F F Bi O O Bi F F Bi O O Bi F F Bi O O Bi F F Bi O O Bi F F Bi O O Bi F F Bi O O Bi F F Bi O O Bi F F Bi O O Bi F Ga Sb Sb Ga Ga Sb Sb Ga Ga Sb Sb Ga Ga Sb Sb Ga Ga Sb Sb Ga Ga Sb Sb Ga Ga Sb Sb Ga Ga Sb Sb Ga Ga Sb Sb Ga Ga Sb Sb Ga Ga Sb Sb Ga Ga Sb Sb Ga Ga Sb Sb Ga Ga Sb Sb Ga Ga Sb Sb Ga Ga Sb Sb Ga", "substrate_atoms": 90, "positions_from_the_learned_potential_A": [[-1.73, 3.9, 7.07], [-3.83, 5.47, 7.89], [-3.74, 3.71, 9.2], [-1.88, 5.58, 9.2], [-1.91, 3.67, 10.49], [-3.68, 5.67, 11.36], [-1.86, 3.73, 13.24], [-3.73, 5.59, 14.09], [-3.73, 3.73, 15.39], [-1.86, 5.59, 15.39], [-1.86, 3.73, 16.69], [-3.73, 5.59, 17.54], [-1.69, 3.78, 19.49], [-3.64, 5.64, 20.3], [-3.71, 3.74, 21.5], [-1.85, 5.6, 21.64], [-1.96, 3.66, 22.84], [-3.97, 5.52, 23.56], [-1.73, 7.63, 7.07], [-3.83, 9.2, 7.89], [-3.74, 7.44, 9.2], [-1.88, 9.3, 9.2], [-1.91, 7.4, 10.49], [-3.68, 9.4, 11.36], [-1.86, 7.46, 13.24], [-3.73, 9.32, 14.09], [-3.73, 7.46, 15.39], [-1.86, 9.32, 15.39], [-1.86, 7.46, 16.69], [-3.73, 9.32, 17.54], [-1.78, 7.55, 19.51], [-3.79, 9.37, 20.31], [-3.71, 7.47, 21.63], [-1.87, 9.32, 21.63], [-1.85, 7.47, 22.88], [-3.5, 9.36, 24.11], [-5.46, 3.9, 7.07], [-0.1, 1.75, 7.89], [3.71, 7.44, 9.2], [-5.61, 5.58, 9.2], [-5.64, 3.67, 10.49], [0.05, 1.94, 11.36], [-5.59, 3.73, 13.24], [0.0, 1.86, 14.09], [0.0, 0.0, 15.39], [-5.59, 5.59, 15.39], [-5.59, 3.73, 16.69], [0.0, 1.86, 17.54], [-5.53, 3.46, 19.47], [-0.04, 1.93, 20.26], [-7.44, 3.75, 21.59], [-5.57, 5.6, 21.47], [-5.56, 3.82, 22.83], [0.25, 1.86, 23.62], [-5.46, 7.63, 7.07], [-0.1, 5.47, 7.89], [-0.02, 3.71, 9.2], [1.84, 5.58, 9.2], [1.82, 3.67, 10.49], [0.05, 5.67, 11.36], [1.86, 3.73, 13.24], [-0.0, 5.59, 14.09], [0.0, 3.73, 15.39], [1.86, 5.59, 15.39], [1.86, 3.73, 16.69], [-0.0, 5.59, 17.54], [1.77, 3.87, 19.51], [0.08, 5.55, 20.31], [0.0, 3.73, 21.64], [1.88, 5.6, 21.71], [-5.6, 7.32, 22.93], [-0.12, 5.74, 24.06], [2.0, 7.63, 7.07], [-0.1, 9.2, 7.89], [-0.02, 7.44, 9.2], [-1.88, 1.85, 9.2], [1.82, 7.4, 10.49], [-3.68, 1.94, 11.36], [1.86, 7.46, 13.24], [-3.73, 1.86, 14.09], [0.0, 7.46, 15.39], [-1.86, 1.86, 15.39], [1.86, 7.46, 16.69], [-3.73, 1.86, 17.54], [1.9, 7.32, 19.51], [-0.14, 9.28, 20.23], [-0.0, 7.45, 21.65], [-1.84, 1.87, 21.54], [1.85, 7.54, 22.88], [-3.5, 1.93, 23.54], [-4.57, 6.72, 48.93], [-3.47, 8.93, 48.78], [-5.68, 4.52, 48.78], [-3.64, 3.92, 47.13], [0.09, 2.06, 47.13], [2.87, 7.66, 45.51], [-0.83, 9.51, 45.51], [1.01, 8.58, 43.94], [-2.71, 10.45, 43.94], [-3.65, 8.58, 42.36], [-5.51, 4.85, 42.36], [1.95, 5.78, 40.78], [-1.78, 7.65, 40.78], [2.88, 7.65, 39.2], [-0.85, 9.51, 39.2], [-4.58, 6.72, 37.61], [-2.71, 10.45, 37.61], [-3.65, 8.58, 36.03], [-5.51, 4.85, 36.03], [1.95, 5.78, 34.45], [0.08, 2.06, 34.45], [2.88, 7.65, 32.87], [-0.85, 9.51, 32.87], [-4.58, 6.72, 31.29], [-2.71, 10.45, 31.29], [-3.64, 8.6, 29.75], [-5.51, 4.83, 29.71], [-3.66, 3.94, 28.05], [0.07, 2.04, 28.12], [2.45, 7.83, 26.54], [-0.61, 9.35, 26.49], [-3.01, 10.1, 25.87], [1.02, 8.59, 48.93], [-1.6, 3.34, 48.78], [-0.08, 6.38, 48.78], [1.95, 5.79, 47.13], [-1.78, 7.65, 47.13], [-2.73, 5.8, 45.51], [1.03, 3.92, 45.51], [-4.58, 6.72, 43.94], [-0.85, 4.85, 43.94], [-1.78, 2.99, 42.36], [0.08, 6.72, 42.36], [-3.65, 3.92, 40.78], [0.08, 2.06, 40.78], [-2.71, 5.78, 39.2], [1.01, 3.92, 39.2], [1.01, 8.58, 37.61], [-0.85, 4.85, 37.61], [-1.78, 2.99, 36.03], [0.08, 6.72, 36.03], [-3.65, 3.92, 34.45], [-1.78, 7.65, 34.45], [-2.71, 5.78, 32.87], [1.01, 3.92, 32.87], [1.01, 8.58, 31.29], [-0.85, 4.85, 31.29], [-1.8, 3.02, 29.7], [0.08, 6.7, 29.75], [1.94, 5.77, 28.13], [-1.76, 7.67, 28.16], [-2.93, 5.99, 26.5], [1.43, 3.69, 26.55], [-0.57, 5.14, 25.87]], "relaxed_positions_A": [[-1.73, 3.9, 7.07], [-3.83, 5.47, 7.89], [-3.74, 3.71, 9.2], [-1.88, 5.58, 9.2], [-1.91, 3.67, 10.49], [-3.68, 5.67, 11.36], [-1.86, 3.73, 13.24], [-3.73, 5.59, 14.09], [-3.73, 3.73, 15.39], [-1.86, 5.59, 15.39], [-1.86, 3.73, 16.69], [-3.73, 5.59, 17.54], [-1.81, 3.8, 19.41], [-3.64, 5.63, 20.28], [-3.7, 3.74, 21.5], [-1.84, 5.61, 21.63], [-1.91, 3.68, 22.82], [-3.98, 5.52, 23.51], [-1.73, 7.63, 7.07], [-3.83, 9.2, 7.89], [-3.74, 7.44, 9.2], [-1.88, 9.3, 9.2], [-1.91, 7.4, 10.49], [-3.68, 9.4, 11.36], [-1.86, 7.46, 13.24], [-3.73, 9.32, 14.09], [-3.73, 7.46, 15.39], [-1.86, 9.32, 15.39], [-1.86, 7.46, 16.69], [-3.73, 9.32, 17.54], [-1.81, 7.48, 19.44], [-3.76, 9.34, 20.31], [-3.7, 7.47, 21.61], [-1.86, 9.33, 21.58], [-1.84, 7.49, 22.88], [-3.54, 9.34, 23.99], [-5.46, 3.9, 7.07], [-0.1, 1.75, 7.89], [3.71, 7.44, 9.2], [-5.61, 5.58, 9.2], [-5.64, 3.67, 10.49], [0.05, 1.94, 11.36], [-5.59, 3.73, 13.24], [0.0, 1.86, 14.09], [0.0, 0.0, 15.39], [-5.59, 5.59, 15.39], [-5.59, 3.73, 16.69], [0.0, 1.86, 17.54], [-5.54, 3.6, 19.4], [-0.0, 1.89, 20.26], [-7.44, 3.74, 21.56], [-5.58, 5.59, 21.46], [-5.56, 3.81, 22.83], [0.2, 1.86, 23.57], [-5.46, 7.63, 7.07], [-0.1, 5.47, 7.89], [-0.02, 3.71, 9.2], [1.84, 5.58, 9.2], [1.82, 3.67, 10.49], [0.05, 5.67, 11.36], [1.86, 3.73, 13.24], [0.0, 5.59, 14.09], [0.0, 3.73, 15.39], [1.86, 5.59, 15.39], [1.86, 3.73, 16.69], [0.0, 5.59, 17.54], [1.84, 3.83, 19.43], [0.06, 5.58, 20.31], [-0.0, 3.73, 21.6], [1.88, 5.6, 21.66], [-5.59, 7.34, 22.91], [-0.11, 5.79, 23.99], [2.0, 7.63, 7.07], [-0.1, 9.2, 7.89], [-0.02, 7.44, 9.2], [-1.88, 1.85, 9.2], [1.82, 7.4, 10.49], [-3.68, 1.94, 11.36], [1.86, 7.46, 13.24], [-3.73, 1.86, 14.09], [0.0, 7.46, 15.39], [-1.86, 1.86, 15.39], [1.86, 7.46, 16.69], [-3.73, 1.86, 17.54], [1.87, 7.38, 19.44], [-0.07, 9.31, 20.25], [0.0, 7.46, 21.6], [-1.84, 1.88, 21.51], [1.86, 7.53, 22.87], [-3.51, 1.92, 23.47], [-4.61, 6.72, 48.86], [-3.5, 8.92, 48.71], [-5.71, 4.51, 48.7], [-3.68, 3.91, 47.06], [0.05, 2.05, 47.06], [2.83, 7.65, 45.43], [-0.87, 9.5, 45.43], [0.98, 8.57, 43.86], [-2.75, 10.44, 43.86], [-3.68, 8.57, 42.28], [-5.54, 4.84, 42.28], [1.91, 5.78, 40.7], [-1.82, 7.64, 40.7], [2.85, 7.64, 39.12], [-0.88, 9.5, 39.12], [-4.61, 6.71, 37.54], [-2.75, 10.44, 37.54], [-3.68, 8.57, 35.96], [-5.54, 4.84, 35.96], [1.91, 5.78, 34.38], [0.05, 2.05, 34.38], [2.85, 7.64, 32.8], [-0.88, 9.5, 32.8], [-4.61, 6.71, 31.22], [-2.75, 10.44, 31.22], [-3.69, 8.59, 29.66], [-5.54, 4.82, 29.62], [-3.69, 3.92, 27.98], [0.04, 2.03, 28.05], [2.4, 7.85, 26.42], [-0.61, 9.3, 26.4], [-3.04, 10.05, 25.87], [0.99, 8.58, 48.86], [-1.64, 3.33, 48.71], [-0.12, 6.37, 48.7], [1.92, 5.78, 47.06], [-1.81, 7.64, 47.06], [-2.76, 5.79, 45.43], [1.0, 3.91, 45.43], [-4.61, 6.71, 43.86], [-0.88, 4.84, 43.86], [-1.82, 2.98, 42.28], [0.05, 6.71, 42.28], [-3.68, 3.91, 40.7], [0.05, 2.05, 40.7], [-2.75, 5.78, 39.12], [0.98, 3.91, 39.12], [0.98, 8.57, 37.54], [-0.88, 4.84, 37.54], [-1.82, 2.98, 35.96], [0.05, 6.71, 35.96], [-3.68, 3.91, 34.38], [-1.82, 7.64, 34.38], [-2.75, 5.78, 32.8], [0.98, 3.91, 32.8], [0.98, 8.57, 31.22], [-0.88, 4.84, 31.22], [-1.83, 3.01, 29.62], [0.05, 6.69, 29.66], [1.91, 5.77, 28.05], [-1.81, 7.64, 28.11], [-3.01, 5.99, 26.39], [1.42, 3.67, 26.44], [-0.61, 5.16, 25.88]], "largest_force_eV_per_A": 0.085}, "notes_on_the_results": {"warnings": ["GaSb's bare levels, and so the dipole, are those of its partly filled plane, and may be far from a real surface's. So may the line-up, where the crystals hardly bond.", "The gap is broken only by edges that were corrected afterwards, with no charge allowed to follow.", "Alone, the slab of GaSb has rearranged, moving an atom of Ga by 1.4 Å. Its bare levels are that slab's, and the work is measured against it.", "The comparison with measurements had no search of the whole zone, and took every spin–orbit shift from r²SCAN, so it doesn't test how the edges of BiOF are found here."], "why_null": "Values of other_endings that aren't known to be sound are left out."}, "run_times": ["structure search with the learned potential PET-MAD and D3 (154 atoms): 400 s on 16 vCPUs (AMD EPYC).", "r²SCAN+rVV10 potentials and edges of a bulk crystal in our DFT code, 2 runs (2 to 6 atoms): 4 s each on 16 vCPUs (AMD EPYC).", "HSE06 band edges of a bulk crystal in our DFT code, 2 runs (2 to 6 atoms): 6 to 8 s each on 16 vCPUs (AMD EPYC).", "r²SCAN+rVV10 relaxation of a slab in our DFT code, 5 runs (64 to 154 atoms): 54 to 837 s each on 16 vCPUs (AMD EPYC).", "r²SCAN+rVV10 single point of a slab in our DFT code, 2 runs (154 atoms): 245 to 262 s each on 60 vCPUs (AMD EPYC).", "r²SCAN+rVV10 single point of a slab in our DFT code, 3 runs (64 to 90 atoms): 67 to 186 s each on 16 vCPUs (AMD EPYC).", "HSE06 band edges of BiOF, at listed points and over the zone, in our DFT code (6 atoms): 12 s on 16 vCPUs (AMD EPYC).", "HSE06 band edges of BiOF over the zone, without and with spin–orbit coupling, each started from r²SCAN, in our DFT code (6 atoms): 38 s on 16 vCPUs (Intel Xeon).", "HSE06 band edges of GaSb, at listed points and over the zone, in our DFT code (2 atoms): 11 s on 16 vCPUs (AMD EPYC)."]}